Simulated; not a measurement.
{"formula": "Ba3Pd8Pt", "space_group": "R-3m", "property": "Bader charges", "method": {"name": "r²SCAN, with Bader's analysis of the density", "program": "our DFT code", "known_error": "In our tests on over 100 crystals, our DFT code's and VASP's mean charges of an element differed by 0.01 e in the median, and by about 0.3 e at most, in perchlorates, where our DFT code's match a calculation with all the electrons."}, "notes": ["Sites are numbered by element in the order of the structure's list, and are given only where an element's atoms differ by 0.05 e or more.", "A Bader charge is not an oxidation state: in a salt it's usually smaller, and in an alloy it also counts how the atoms share the space.", "Our own script averages the atoms' charges, and gives any maximum of the density on a bond between two like atoms of a non-metal or metalloid to those atoms.", "Electrons between the atoms, as in an electride, count as an atom's unless the density has a maximum there.", "The values leave out spin–orbit coupling."], "values": {"mean_charges_e": {"Ba": 1.23, "Pd": -0.36, "Pt": -0.79}, "charges_of_unlike_sites_e": {"Ba1": 1.3, "Ba2": 1.2, "Pd1": -0.28, "Pd2": -0.39}, "mean_basin_volumes_Å3": {"Ba": 23.0, "Pd": 19.1, "Pt": 22.2}}, "structure": {"cell": {"a": 5.597, "c": 27.009}, "sites": [["Ba", "3a", 0, 0, 0], ["Ba", "6c", 0, 0, 0.1396], ["Pd", "6c", 0, 0, 0.3318], ["Pd", "18h", 0.1666, 0.8334, 0.4158], ["Pt", "3b", 0, 0, 0.5]], "relaxed_in": "r²SCAN", "starting_structure": "a guess, made by putting other elements into another crystal's structure, and relaxing or resizing it with learned potentials"}, "ground_state": {"method": "r²SCAN", "program": "our DFT code", "energy_above_hull_meV_per_atom": 0, "magnetic_order": "none"}, "run_times": {"this_property": ["Our DFT code, r²SCAN single point with Bader charges (12 atoms, 392 k-points): 34 s on 4 vCPUs (AMD EPYC)."]}}